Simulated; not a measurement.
{"property": "ideal strength in uniaxial strain", "host": "ZrN", "host_structure": "rock-salt", "load": "uniaxial strain normal to (1 1 1)", "series": ["Ideal strengths of rock-salt ZrN", "The ideal strength of rock-salt crystals in uniaxial strain normal to (1 1 1)"], "definition": "The crystal is stretched along z, the normal to (1 1 1), with that plane's lattice held, as in a film on a rigid substrate. Its atoms relax, and its planes may slide. The x axis is along [1 -1 0]. The ideal strength is the first peak of the true stress against the engineering strain, along a path that keeps the cell's periodicity and the symmetry that the load leaves. It is an upper bound for a crystal with no defects, and real ones usually fail far below it.", "method": "r²SCAN, PBEsol and RPBE each relaxed the crystal and followed its own path, in VASP 6.6.1 (a patched build), in a cell of 2 atoms with 5,832 k-points and Methfessel–Paxton smearing of 0.2 eV. All values are from plane waves to 600 eV and the PAW datasets Zr_sv_GW and N_GW_new. Stresses were corrected for the basis's Pulay stress. An optimiser of ours relaxed whatever the load's symmetry leaves free, until what was left should change the stress by about 1% or 0.02 GPa, though a point, even the peak, can be some 6% high where the crystal is about to give way. A fall of under 2% or 0.12 GPa isn't counted as a peak. The peak is the highest calculated point, so its strain can be off by half a step, and its stress can be about 2% low. The runs had no spin, and at the highest stress a start from parallel moments found no lower state. r²SCAN's path was tested near its highest stress, and further back if it was unstable there. The test took the phonons by finite displacements (Phonopy), at the 16 wavevectors of a supercell of 32 atoms with 160 k-points, and long waves in every direction from the elastic constants under that stress. It misses instabilities at other wavevectors, and any that has healed by that strain. Wavevectors are in the conventional cell's reciprocal vectors. A long wave's stiffness isn't given where a phonon at Γ is imaginary. There is no spin–orbit coupling, zero-point motion or temperature.", "known_errors": "Values of this sort haven't been checked against measurements. In a sample of cases, a finer k-mesh with less smearing moved most peaks by under 1%, but several metals' by up to 7%. Where a curve pauses, the mesh can also decide whether that pause counts as the first peak, and so change the value severalfold. Single points in a second code, our DFT code, on the same structures gave most peak stresses within 2%, and all over 1 GPa within 6%. A metal's first slope is less certain than its peak. ", "peak_stress_GPa": {"r2SCAN": 86.4, "PBEsol": 85.2, "RPBE": 75.8}, "agreement": "The methods span 10.6 GPa, or 13% of their mean size.", "strain_at_the_peak_percent": {"r2SCAN": 45.0, "PBEsol": 45.0, "RPBE": 45.0}, "how_the_path_ends": {"r2SCAN, PBEsol and RPBE": "The stress passes through a smooth peak."}, "earlier_instability": "In r²SCAN the path becomes unstable at about 16.2% strain and 51.7 GPa, which is 60% of its highest stress, by a soft phonon at q = (0, 0.5, -0.5). Beyond that the crystal would leave this path. It may fail there, or turn into a less symmetric form that carries more, which wasn't followed.", "peak_stress_over_modulus_under_this_load_r2SCAN": 0.201, "unstrained_crystal": {"space_group": "Fm-3m (225)", "conventional_cell_to_which_the_indices_refer": {"r2SCAN": {"a_ang": 4.586}, "PBEsol": {"a_ang": 4.553}, "RPBE": {"a_ang": 4.619}}, "modulus_under_this_load_from_the_elastic_constants_r2SCAN_GPa": 431, "the_same_from_a_parabola_through_the_path's_first_three_points_r2SCAN_GPa": 431, "structure_r2SCAN": {"cell_ang": [[-1.621, -0.936, 2.648], [1.621, -0.936, 2.648], [0.0, 1.872, 2.648]], "atoms_ang": ["Zr 0.000 0.000 0.000", "N 0.000 0.000 3.972"]}}, "path_r2SCAN": {"columns": ["strain_percent", "stress_GPa", "energy_meV_per_atom", "volume_change_percent", "the_Zr–N_bond_that_stretches_most_ang"], "rows": ["0.0 | 0.0 | 0.0 | 0.0 | 2.293", "1.2 | 5.06 | 2.3 | 1.2 | 2.302", "3.0 | 12.3 | 14.0 | 3.0 | 2.316", "6.0 | 23.1 | 54.1 | 6.0 | 2.34", "9.0 | 32.8 | 117.4 | 9.0 | 2.364", "12.0 | 41.4 | 201.4 | 12.0 | 2.388", "15.0 | 49.0 | 303.6 | 15.0 | 2.413", "18.0 | 55.7 | 421.8 | 18.0 | 2.438", "21.0 | 61.7 | 554.4 | 21.0 | 2.464", "24.0 | 66.9 | 699.6 | 24.0 | 2.49", "27.0 | 71.6 | 856.0 | 27.0 | 2.516", "30.0 | 75.6 | 1022.2 | 30.0 | 2.543", "33.0 | 78.9 | 1196.7 | 33.0 | 2.57", "36.0 | 81.8 | 1378.2 | 36.0 | 2.598", "39.0 | 84.0 | 1565.4 | 39.0 | 2.625", "42.0 | 85.7 | 1757.2 | 42.0 | 2.653", "45.0 | 86.4 | 1951.7 | 45.0 | 2.681", "48.0 | 86.0 | 2146.6 | 48.0 | 2.71", "51.0 | 84.6 | 2339.5 | 51.0 | 2.739"]}, "tests_of_stability_r2SCAN": {"columns": ["strain_percent", "lowest_phonon", "stiffness_of_the_softest_long_wave_GPa"], "rows": ["15.0 | 1.14 THz at q = (0, 0.5, -0.5) | 46.6", "18.0 | 2.05i THz at q = (0.5, 0.5, 0) | 21.2", "21.0 | 5.35i THz at q = (0.5, 0.5, 0) | -2.9", "24.0 | 7.35i THz at q = (0.5, 0.5, 0) | –", "39.0 | 12.27i THz at q = (1, 0, 0) | –"]}, "path_PBEsol_strain_percent_and_stress_GPa": "0.0 0.01; 1.2 5.1; 3.0 12.3; 6.0 23.2; 9.0 33.0; 12.0 41.6; 15.0 49.2; 18.0 55.9; 21.0 61.9; 24.0 67.1; 27.0 71.6; 30.0 75.5; 33.0 78.7; 36.0 81.3; 39.0 83.4; 42.0 84.8; 45.0 85.2; 48.0 84.7; 51.0 83.1", "path_RPBE_strain_percent_and_stress_GPa": "0.0 0.0; 1.2 4.59; 3.0 11.1; 6.0 20.8; 9.0 29.5; 12.0 37.2; 15.0 43.9; 18.0 49.8; 21.0 55.1; 24.0 59.8; 27.0 63.8; 30.0 67.3; 33.0 70.2; 36.0 72.5; 39.0 74.4; 42.0 75.5; 45.0 75.8; 48.0 75.2; 51.0 73.6", "at_the_highest_stress_r2SCAN": {"space_group": "R-3m (166)", "stresses_xx_yy_zz_yz_xz_xy_GPa_tension_positive": [11.5, 11.5, 86.4, 0.0, 0.0, 0.0], "bonds_in_the_cell_with_their_lengths_unstrained_and_here_ang": ["6 Zr–N: 2.29 to 2.68"], "structure": {"cell_ang": [[-1.621, -0.936, 3.839], [1.621, -0.936, 3.839], [0.0, 1.872, 3.839]], "atoms_ang": ["Zr 0.000 0.000 0.000", "N 0.000 0.000 5.759"]}}, "run_times": ["r²SCAN relaxation of the crystal, in VASP (2 atoms): 193 s on 16 vCPUs (AMD EPYC).", "r²SCAN relaxations along the path, in VASP (2 atoms): 659 s on 16 vCPUs (Intel Xeon).", "r²SCAN single point at the peak, and a trial of moments, in VASP (2 atoms): 291 s on 16 vCPUs (AMD EPYC).", "r²SCAN phonons and stiffness of the unstrained crystal, in VASP (32 atoms): 1,596 s on 32 vCPUs (AMD EPYC).", "r²SCAN phonons and stiffness of the strained crystal, in VASP, 5 runs (32 atoms): 2,357 to 3,905 s each on 32 vCPUs (AMD EPYC).", "PBEsol relaxation of the crystal, in VASP (2 atoms): 30 s on 16 vCPUs (AMD EPYC).", "PBEsol relaxations along the path, in VASP (2 atoms): 323 s on 16 vCPUs (Intel Xeon).", "RPBE relaxation of the crystal, in VASP (2 atoms): 33 s on 16 vCPUs (AMD EPYC).", "RPBE relaxations along the path, in VASP (2 atoms): 491 s on 16 vCPUs (AMD EPYC)."]}